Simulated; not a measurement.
{"formula": "BeS", "space_group": "R3m", "property": "a calculation that gave no result", "of": {"calculation": "the study of a defect", "settings": {"put": "Cu", "on": "Be", "light": true}}, "method": {"name": "the study of a defect, for the crystal as relaxed in r²SCAN", "program": "VASP 6.6.1"}, "notes": ["The remaining notes are on the crystal's structure and ground state.", "The gap in r²SCAN is typically 20 to 30% too narrow, by our tests."], "structure": {"cell": {"a": 3.442, "c": 168.76}, "sites": [["Be", "3a", 0, 0, 0], ["Be", "3a", 0, 0, 0.0334], ["Be", "3a", 0, 0, 0.0668], ["Be", "3a", 0, 0, 0.1168], ["Be", "3a", 0, 0, 0.1668], ["Be", "3a", 0, 0, 0.2167], ["Be", "3a", 0, 0, 0.2667], ["Be", "3a", 0, 0, 0.3167], ["Be", "3a", 0, 0, 0.3834], ["Be", "3a", 0, 0, 0.4335], ["Be", "3a", 0, 0, 0.4834], ["Be", "3a", 0, 0, 0.5334], ["Be", "3a", 0, 0, 0.5834], ["Be", "3a", 0, 0, 0.6334], ["Be", "3a", 0, 0, 0.6834], ["Be", "3a", 0, 0, 0.7501], ["Be", "3a", 0, 0, 0.8001], ["Be", "3a", 0, 0, 0.8501], ["Be", "3a", 0, 0, 0.9001], ["Be", "3a", 0, 0, 0.95], ["S", "3a", 0, 0, 0.0125], ["S", "3a", 0, 0, 0.0459], ["S", "3a", 0, 0, 0.0793], ["S", "3a", 0, 0, 0.1293], ["S", "3a", 0, 0, 0.1793], ["S", "3a", 0, 0, 0.2292], ["S", "3a", 0, 0, 0.2792], ["S", "3a", 0, 0, 0.3292], ["S", "3a", 0, 0, 0.396], ["S", "3a", 0, 0, 0.446], ["S", "3a", 0, 0, 0.4959], ["S", "3a", 0, 0, 0.5459], ["S", "3a", 0, 0, 0.5959], ["S", "3a", 0, 0, 0.6458], ["S", "3a", 0, 0, 0.6959], ["S", "3a", 0, 0, 0.7626], ["S", "3a", 0, 0, 0.8126], ["S", "3a", 0, 0, 0.8626], ["S", "3a", 0, 0, 0.9126], ["S", "3a", 0, 0, 0.9625]], "relaxed_in": "r²SCAN", "starting_structure": "a guess, made by putting other elements into another crystal's structure, and relaxing or resizing it with learned potentials"}, "ground_state": {"method": "r²SCAN", "program": "our DFT code", "energy_above_hull_meV_per_atom": 0, "magnetic_order": "none"}, "notes_on_the_results": {"notes": ["It was stopped before it finished."]}, "run_times": {"this_calculation": ["Our DFT code, r²SCAN single point (40 atoms, 49 k-points): 8 s on 16 vCPUs (Intel Xeon).", "Our DFT code, r²SCAN DFPT Γ-point phonons, permittivity and Born charges with their ground state (40 atoms, 49 k-points, 240-point k-mesh for the field's response in a reduced basis): 77 min on 16 vCPUs (Intel Xeon).", "Our DFT code, HSE06 single point with band energies (40 atoms, 49 k-points, bands at 1 k-point): 2.0 min on 32 vCPUs (Intel Xeon).", "Our DFT code, r²SCAN single point with band energies (40 atoms, 100 k-points, bands at 4 k-points): 27 s on 16 vCPUs (Intel Xeon).", "pydefect, finite-size charge corrections, 15 runs: 8 to 19 s each on 4 vCPUs, summing to 3.4 min."]}}